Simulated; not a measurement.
{"series": "Local modes of N_i in Hf₀.₅Zr₀.₅O₂ in hafnia's polar orthorhombic form, with Hf and Zr in alternate (001) planes, by charge", "what_changes": "the charge", "about": "These values are gathered from the members' own records, and the series may have further members that aren't given here. A pair of members is compared in the methods that have both. The methods disagree on it if two put it in opposite orders, each by more than any stated margin, and it's otherwise too close to tell if one is within that margin. Signs are counted likewise. A percentage is null where the mean size is within the margin. Agreement between methods doesn't show that they're right.", "quantities": [{"quantity": "the harmonic wavenumber of the highest local vibrational mode of the defect's light atoms and their neighbours, in cm⁻¹", "methods_and_checks": ["Plane-wave PAW DFT in VASP, by finite displacements, in cells of 64 to 224 sites. Each method relaxes the defect itself, on one fixed lattice. A mode counts as local only outside the host's phonon bands, so a defect with none may still vibrate faster than one whose mode lies in a gap between them. Another method's value is for the mode that is highest in r²SCAN, though it may not be that method's own highest. It's r²SCAN's value times their ratio, which may be from a smaller cell or fewer k-points. A small v is a vacancy. For modes of heavier atoms, r²SCAN passed a check against 45 measured lines in semiconductors, with none in an oxide. It found no mode for one. Its harmonic values of the rest were 2.0% off on average and 9% at worst, and its changes between defects in one host were 8% off, with the right sign in 269 of the 270 that were over 3%. HSE06 was about 2% off, and PBEsol and RPBE 3 to 4% too low."], "members": [{"member": "-1", "note": "In r²SCAN it lies 18% above the host's phonon bands. The light atom with the largest share is N (50%), which is nearest to O at 1.47 Å and Zr at 2.09 Å.", "r²SCAN": 921.0, "HSE06": 982.0, "PBEsol": 920.0, "RPBE": 905.0}, {"member": "0", "note": "In r²SCAN it lies 45% above the host's phonon bands. The light atom with the largest share is N (57%), which is nearest to O at 1.35 Å and Hf at 2.11 Å.", "r²SCAN": 1140.0, "HSE06": 1223.0, "PBEsol": 1141.0, "RPBE": 1113.0}, {"member": "+1", "note": "In r²SCAN it lies 30% above the host's phonon bands. The light atom with the largest share is N (67%), which is nearest to O at 1.40 Å and O at 1.51 Å.", "r²SCAN": 1016.0, "HSE06": 1072.0, "PBEsol": 1003.0, "RPBE": 990.0}, {"member": "+3", "note": "In r²SCAN it lies 30% above the host's phonon bands. The light atom with the largest share is N (76%), which is nearest to O at 1.42 Å and O at 1.42 Å.", "r²SCAN": 1019.0, "HSE06": 1081.0, "PBEsol": 1004.0, "RPBE": 986.0}], "agreement": {"margin": 10.0, "all methods": {"on_each_member's_sign": {"agree": 4, "disagree": 0}, "on_each_pair's_order": {"agree": 5, "disagree": 0, "too_close_to_tell": 1}}, "HSE06 against r²SCAN": {"on_each_member's_sign": {"agree": 4, "disagree": 0}, "on_each_pair's_order": {"agree": 5, "disagree": 0, "too_close_to_tell": 1}, "mean_difference": 65.5, "mean_absolute_difference_as_percent_of_the_mean_size": 6.4, "mean_absolute_difference_in_changes_between_members_as_percent_of_their_mean_size": 12.4}, "PBEsol against r²SCAN": {"on_each_member's_sign": {"agree": 4, "disagree": 0}, "on_each_pair's_order": {"agree": 5, "disagree": 0, "too_close_to_tell": 1}, "mean_difference": -7.0, "mean_absolute_difference_as_percent_of_the_mean_size": 0.7, "mean_absolute_difference_in_changes_between_members_as_percent_of_their_mean_size": 9.1}, "RPBE against r²SCAN": {"on_each_member's_sign": {"agree": 4, "disagree": 0}, "on_each_pair's_order": {"agree": 5, "disagree": 0, "too_close_to_tell": 1}, "mean_difference": -25.5, "mean_absolute_difference_as_percent_of_the_mean_size": 2.5, "mean_absolute_difference_in_changes_between_members_as_percent_of_their_mean_size": 7.9}}}]}